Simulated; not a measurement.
{"property": "nucleation of a metal on a surface: a small cluster, flat against heaped", "metal": "Au", "atoms": 3, "substrate": "bare Ge(100), with buckled dimers (p(2×2))", "series": ["Au clusters on bare Ge(100), with buckled dimers (p(2×2)), by the number of atoms", "Clusters of 3 atoms on bare Ge(100), with buckled dimers (p(2×2)), by the metal", "Clusters of 3 Au atoms, by the substrate"], "slab": "The slab was cut from the bulk crystal, with 7 atomic layers and an H-capped back. The lowest 2 layers and their H are held. Its cell has 72 atoms. The p(2×2) buckling stands in for the real face's closely related c(4×2).", "method": "Plane-wave PAW DFT, with a dipole correction, a 2×2 k-mesh shifted off Γ and 0.03 eV of Gaussian smearing, from which the energies are extrapolated to none. r²SCAN+rVV10 (cutoff 510 eV) chose the structures. PBEsol (510 eV) and rev-vdW-DF2 (510 eV) relaxed those again wherever they give a value, with no wider search. All are on r²SCAN+rVV10's lattice. In the DFT code each final energy had a search for lower electronic states with collinear spins, which doesn't try every magnetic order. There is no spin–orbit, zero-point or thermal term, and no vibrations were calculated. The free atom is in each method's lowest state, which needn't be the real atom's.", "search": "The learned potentials PET-MAD-S v1.6.0 and PET-OMat-S v1.0.0 (with D3) and a third one relaxed 390 random, grown and altered starts, and any that split or came within 4.3 Å of its periodic image was dropped. r²SCAN+rVV10 at 450 eV on a 1×1 k-mesh shifted off Γ began to relax 21 of their low structures, and went on with 6, of which 4 had the full settings. A potential also chose some of the relaxations' steps, but every structure here ends on DFT's own forces (at most 0.06 eV/Å, or 0.08 in the other relaxed methods). In PBEsol and rev-vdW-DF2 the lone adatom is a lower one, at another site or spin than the one that is printed, from a separate search for its diffusion in the same cell. The clusters had no such search, so that is left out of the agreement on the binding's sign.", "definitions": "A cluster is heaped if an atom sits on top of others, or stands over 1.2 Å above one and clearly further from the slab, so an upright one counts. Any other is called flat, and can be tilted, puckered or even three-dimensional. Either may be a saddle. One under which a bond of the slab has parted counts apart, as reacted. Reactions, alloying and defects weren't searched for. But for their difference, the energies are of the lower of flat and heaped, and a positive binding is a gain.", "known_errors": "This method missed our own marks against measurements. In r²SCAN+rVV10, dimers' binding on metals had a median error of 47% (0.09 eV; always guessing the measured median gives 34%), too strong in 6 of 14, with the right sign in 10 of 11 changes over 0.1 eV. Lone atoms' binding, nearly all on metals, had a median error of 26% (0.53 eV; always guessing the measured median gives 15%), too strong in 21 of 26, with the right sign in 48 of 62 changes over 0.1 eV. Whether the flat cluster of six is the lower gave the observed wetting in 50 of 59 pairs, and wrongly said 'wets' in 9 and 'does not wet' in 0, while guessing that metals alone are wetted gets 50. No nitride, silica or passivated face was among these. A search of twice the effort from another seed, on 25 random pairs of this sort, ended over 0.1 eV lower for 8 of 129 structures and as much higher for 1 (by at most 1.2 eV, or 11% of that one's binding against free atoms). It found 6 forms that the first hadn't, and missed 3. With a denser mesh (and a metal one layer thicker) or a wider sheet, the binding per atom of 12 clusters of four against free atoms moved by at most 0.09 eV (2%). Heaped less flat moved by at most 0.11 eV (10% of its mean size), but for one case whose new search missed the lowest heap, by 2.0 eV.", "doubts": ["Some of these results are doubtful; see the notes after them."], "note": "Its heaped form reaches 1.3 Å deeper than the flat one, into the surface or a hollow of it, and so isn't a mound on top.", "energies_eV": {"heaped less flat, for the whole cluster (positive if flat is lower)": {"r²SCAN+rVV10": 0.71, "PBEsol": 0.65}, "binding per atom, against lone adatoms": {"r²SCAN+rVV10": 0.16, "PBEsol": 0.08, "rev-vdW-DF2": 0.06}, "binding of the last atom, against a lone adatom": {"r²SCAN+rVV10": 0.3, "PBEsol": 0.4, "rev-vdW-DF2": 0.25}, "energy per atom over the bulk metal": {"r²SCAN+rVV10": 0.52, "PBEsol": 0.5, "rev-vdW-DF2": 0.38}, "binding per atom, against free atoms": {"r²SCAN+rVV10": 3.3, "PBEsol": 3.23, "rev-vdW-DF2": 2.99}}, "agreement_on_the_sign": {"heaped less flat, for the whole cluster (positive if flat is lower)": "all 2 methods agree"}, "changes_of_form": ["In rev-vdW-DF2 the heaped cluster reacted with the surface."], "reacted_over_the_lowest_intact_in_r²SCAN+rVV10_eV": -0.35, "structures_in_r²SCAN+rVV10": {"surface_cell_ang": [[11.31, 0.0], [0.0, 11.31]], "flat": {"shape": "planar", "raised_atoms": 0, "distances_between_neighbours_ang": [2.69, 2.78, 3.0], "each_atom's_nearest_in_the_slab_ang": ["Ge 2.51, Ge 2.62", "Ge 2.39", "Ge 2.46, Ge 2.70"], "heights_over_the_clean_slab's_highest_atom_but_H_ang": [0.66, 0.99, 1.23], "largest_move_of_a_slab_atom_but_H_ang": 1.04, "bader_charge_e": -0.77, "atoms'_Hirshfeld_moments_muB": [0.0, 0.0, 0.0], "moment_of_the_cell_muB": 1.0, "highest_filled_and_lowest_empty_level_on_the_mesh_from_the_vacuum_eV": [-5.14, -4.59], "binding_within_the_cluster_lifted_off_and_frozen_eV": 3.72, "binding_of_that_frozen_cluster_to_the_slab_eV": 6.16, "distance_to_its_periodic_image_ang": 8.6, "atoms_from_its_middle_ang": ["Au 1.45 0.85 -0.30", "Au -0.18 -1.65 0.03", "Au -1.27 0.80 0.27"], "nearest_slab_atoms_ang": ["Ge 0.59 -3.39 -1.41", "Ge -2.98 0.20 -1.40", "Ge 3.29 -0.63 -1.15", "Ge -0.12 2.75 -1.20", "Ge -1.25 1.26 -2.83", "Ge 1.72 -1.66 -2.75"]}, "heaped": {"shape": "planar", "raised_atoms": 2, "distances_between_neighbours_ang": [2.63, 2.72, 3.0], "each_atom's_nearest_in_the_slab_ang": ["Ge 2.46", "Ge 2.41", "Ge 2.49, Ge 2.61, Ge 2.64"], "heights_over_the_clean_slab's_highest_atom_but_H_ang": [1.7, 1.22, -0.68], "largest_move_of_a_slab_atom_but_H_ang": 0.6, "bader_charge_e": -0.71, "atoms'_Hirshfeld_moments_muB": [0.0, 0.0, 0.0], "moment_of_the_cell_muB": 1.0, "highest_filled_and_lowest_empty_level_on_the_mesh_from_the_vacuum_eV": [-4.91, -4.38], "binding_within_the_cluster_lifted_off_and_frozen_eV": 3.83, "binding_of_that_frozen_cluster_to_the_slab_eV": 5.35, "distance_to_its_periodic_image_ang": 9.5, "atoms_from_its_middle_ang": ["Au -0.61 1.26 0.95", "Au 1.22 -0.69 0.47", "Au -0.60 -0.57 -1.42"], "nearest_slab_atoms_ang": ["Ge 2.35 -2.18 -1.05", "Ge -1.64 1.81 -1.22", "Ge -2.86 -0.28 -2.44", "Ge -1.12 -1.65 -3.79", "Ge 0.44 -3.09 -2.39"]}, "reacted": {"shape": "planar", "distances_between_neighbours_ang": [2.76, 2.83], "each_atom's_nearest_in_the_slab_ang": ["Ge 2.46, Ge 2.72", "Ge 2.42, Ge 2.44", "Ge 2.48, Ge 2.50"], "heights_over_the_clean_slab's_highest_atom_but_H_ang": [1.21, 0.97, 0.75], "slab_bonds_parted": {"Ge–Ge": 1}, "largest_move_of_a_slab_atom_but_H_ang": 1.18, "bader_charge_e": -0.93, "atoms'_Hirshfeld_moments_muB": [0.0, 0.0, 0.0], "moment_of_the_cell_muB": 1.0, "highest_filled_and_lowest_empty_level_on_the_mesh_from_the_vacuum_eV": [-5.05, -4.52], "distance_to_its_periodic_image_ang": 8.5, "atoms_from_its_middle_ang": ["Au 0.83 0.92 0.23", "Au 1.07 -1.89 -0.01", "Au -1.89 0.98 -0.23"], "nearest_slab_atoms_ang": ["Ge 2.33 -3.75 -0.91", "Ge -0.55 -0.74 -1.43", "Ge 2.69 1.47 -1.28", "Ge -3.73 2.35 -1.18", "Ge 1.00 0.53 -2.84"]}}, "lone_adatom": {"binding_against_the_free_atom_eV": {"r²SCAN+rVV10": 3.13, "PBEsol": 3.16, "rev-vdW-DF2": 2.93}, "in_r²SCAN+rVV10": {"each_atom's_nearest_in_the_slab_ang": ["Ge 2.45, Ge 2.51"], "heights_over_the_clean_slab's_highest_atom_but_H_ang": [0.64], "largest_move_of_a_slab_atom_but_H_ang": 0.87, "bader_charge_e": -0.33, "atoms'_Hirshfeld_moments_muB": [0.0], "moment_of_the_cell_muB": 1.0, "highest_filled_and_lowest_empty_level_on_the_mesh_from_the_vacuum_eV": [-5.05, -4.57]}}, "free_atom's_unpaired_electrons": {"r²SCAN+rVV10": 1.0, "PBEsol": 1.0, "rev-vdW-DF2": 1.0, "HSE06+D3(BJ)": 1.0}, "bulk_metal_cohesive_energy_eV": {"r²SCAN+rVV10": 3.82, "PBEsol": 3.73, "rev-vdW-DF2": 3.37}, "clean_slab_in_r²SCAN+rVV10": {"band_edges_from_the_vacuum_on_a_2x2_mesh_through_Gamma_eV": [-4.95, -4.65]}, "other_runs": "Those of the lone adatom, the clean slab and the other references are in this pair's record of two atoms, and each smaller cluster's in its own.", "notes_on_the_results": {"doubts": ["Under the lone adatom, a slab atom over 4.5 Å away moved by 0.5 Å, so its energy may include a change of the surface itself.", "Under the flat cluster of 2, a slab atom over 4.5 Å away moved by 0.8 Å, so its energy may include a change of the surface itself.", "Under the flat cluster, a slab atom over 4.5 Å away moved by 1.0 Å, so its energy may include a change of the surface itself.", "Under the heaped cluster, a slab atom over 4.5 Å away moved by 0.6 Å, so its energy may include a change of the surface itself.", "An atom of the heaped cluster lies 0.7 Å below the slab's highest atom but H, and so in the surface or a hollow of it.", "With 3 Au a reacted structure lies lower in r²SCAN+rVV10, so the intact ones that the energies use are only metastable."]}, "run_times": ["relaxations with a learned potential, and not DFT, 4 runs (75 atoms): 1 to 11 s each on one shared H100.", "search for a cluster's structures on the learned potential PET-MAD-S v1.6.0 (75 atoms): 224 s on 8 vCPUs (Intel Xeon).", "search for a cluster's structures on the learned potential PET-OMat-S v1.0.0 (75 atoms): 243 s on 8 vCPUs (Intel Xeon).", "r²SCAN+rVV10 points of a first look at a cluster, in the DFT code, 13 runs (75 atoms): 100 to 357 s each on 8 vCPUs (AMD EPYC, AMD EPYC 9755, Intel Xeon).", "r²SCAN+rVV10 points of a first look at a cluster (first steps chosen on PET-MAD-S v1.6.0, corrected to them), in the DFT code, 5 runs (75 atoms): 123 to 647 s each on 8 vCPUs (AMD EPYC, Intel Xeon).", "r²SCAN+rVV10 points of a first look at a cluster (first steps chosen on PET-OMat-S v1.0.0, corrected to them), in the DFT code, 3 runs (75 atoms): 122 to 290 s each on 8 vCPUs (AMD EPYC, Intel Xeon).", "r²SCAN+rVV10 points that relax a cluster (first steps chosen on PET-MAD-S v1.6.0, corrected to them), in the DFT code, 4 runs (75 atoms): 293 to 497 s each on 8 vCPUs (AMD EPYC 9755, Intel Xeon).", "r²SCAN+rVV10 points that relax a cluster (first steps chosen on PET-OMat-S v1.0.0, corrected to them), in the DFT code (75 atoms): 379 s on 8 vCPUs (AMD EPYC 9755).", "r²SCAN+rVV10 points that relax a cluster, in the DFT code (75 atoms): 67 s on 8 vCPUs (AMD EPYC 9755).", "r²SCAN+rVV10 points that relax a cluster, with the search for lower states (first steps chosen on PET-MAD-S v1.6.0, corrected to them), in the DFT code, 3 runs (75 atoms): 417 to 1,041 s each on 16 vCPUs (AMD EPYC, AMD EPYC 9755, Intel Xeon).", "r²SCAN+rVV10 points that relax a cluster, with the search for lower states, in the DFT code (75 atoms): 527 s on 16 vCPUs (AMD EPYC 9755).", "PBEsol points that relax a cluster, with the search for lower states (first steps chosen on PET-MAD-S v1.6.0, corrected to them), in the DFT code (75 atoms): 459 s on 16 vCPUs (Intel Xeon).", "rev-vdW-DF2 points that relax a cluster, with the search for lower states (first steps chosen on PET-MAD-S v1.6.0, corrected to them), in the DFT code (75 atoms): 338 s on 16 vCPUs (AMD EPYC).", "r²SCAN+rVV10 single points of a cluster lifted off its slab, with the search for lower states, in the DFT code, 2 runs (3 atoms): 90 to 101 s each on 8 vCPUs (Intel Xeon).", "PBEsol points that relax a cluster, with the search for lower states, in the DFT code (75 atoms): 272 s on 16 vCPUs (AMD EPYC).", "rev-vdW-DF2 points that relax a cluster, with the search for lower states, in the DFT code (75 atoms): 919 s on 16 vCPUs (AMD EPYC)."]}